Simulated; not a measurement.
{"series": "Adsorption of the compounds MH4 on a free sheet of graphene", "what_changes": "the central atom M", "about": "These values are gathered from the members' own records, and the series may have further members that aren't given here. A pair of members is compared in the methods that have both. The methods disagree on it if two put it in opposite orders, each by more than any stated margin, and it's otherwise too close to tell if one is within that margin. Signs are counted likewise. A percentage is null where the mean size is within the margin. Agreement between methods doesn't show that they're right.", "quantities": [{"quantity": "adsorption energy, in eV", "methods_and_checks": ["Plane-wave PAW DFT, with one adsorbate in a periodic slab's cell. A learned potential proposed the poses, r²SCAN+rVV10 relaxed the best, and the other functionals took its lowest structure, which they relaxed again on metals and left as it was elsewhere, so another form may be lower in them. Each value is for the lowest structure found in which the adsorbate stays whole, counted from the clean slab and the free adsorbate, and is negative for binding. A member that reacted in every start, or in effect in its lowest structure, is missing. Reactions weren't searched for and no barrier was calculated, so a member with no remark on a lower product may be only metastable too. Members can also differ in their cell, as each one's coverage shows, and unlike surfaces in their slab's thickness and in how fully they're ended."], "members": [{"member": "CH4", "note": "0.8 per nm²; no bond to the surface", "r²SCAN+rVV10": -0.13, "rev-vdW-DF2": -0.13, "RPBE-D3": -0.14}, {"member": "SiH4", "note": "0.8 per nm²; no bond to the surface; its class is unchecked against measurements", "r²SCAN+rVV10": -0.21, "rev-vdW-DF2": -0.21, "RPBE-D3": -0.2}, {"member": "GeH4", "note": "0.8 per nm²; no bond to the surface; its class is unchecked against measurements", "r²SCAN+rVV10": -0.21, "rev-vdW-DF2": -0.21, "RPBE-D3": -0.2}], "agreement": {"margin": 0.05, "all methods": {"on_each_member's_sign": {"agree": 3, "disagree": 0}, "on_each_pair's_order": {"agree": 2, "disagree": 0, "too_close_to_tell": 1}}, "rev-vdW-DF2 against r²SCAN+rVV10": {"on_each_member's_sign": {"agree": 3, "disagree": 0}, "on_each_pair's_order": {"agree": 2, "disagree": 0, "too_close_to_tell": 1}, "mean_difference": 0.0, "mean_absolute_difference_as_percent_of_the_mean_size": 0.0, "mean_absolute_difference_in_changes_between_members_as_percent_of_their_mean_size": 0.0}, "RPBE-D3 against r²SCAN+rVV10": {"on_each_member's_sign": {"agree": 3, "disagree": 0}, "on_each_pair's_order": {"agree": 2, "disagree": 0, "too_close_to_tell": 1}, "mean_difference": 0.00333, "mean_absolute_difference_as_percent_of_the_mean_size": 5.5, "mean_absolute_difference_in_changes_between_members_as_percent_of_their_mean_size": 25.0}}}]}